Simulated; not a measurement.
{"property": "local vibrational modes of a defect", "host": "wurtzite AlN", "formula": "AlN", "defect": "B on a site of Al paired with an interstitial N", "symbol": "B_Al–N_i", "charge": "+2", "space_group_of_the_host": "P6_3mc", "series": ["Local modes of an interstitial N paired with another defect, in wurtzite AlN", "Local modes of B_Al–N_i in wurtzite AlN, by charge", "Local modes of B_Al–N_i(+2) across hosts"], "method": "Every value is calculated by DFT, and not measured, in the plane-wave PAW program VASP 6.6.1, and is in the meta-GGA r²SCAN unless it's under another method's name. The cell has 72 sites, on the lattice of r²SCAN in our DFT code, with one mean-value k-point, a cutoff of 500 eV and the PAW files Al, B_GW and N_GW_new. Its charge has a uniform background, and its forces no correction for that. Each run began with a rough one in PBEsol, from neutral atoms, whose mismatch in charge can set off a BRMIX warning there. The form and spin that it starts from were the lowest at this charge in HSE06, in a search of many sites, shapes and spins in our DFT code, on an earlier build, in which this charge is stable for some Fermi levels. That leaves out states whose carrier spreads into the host's bands. Such a search misses a lower form in about 4% of cases. r²SCAN relaxed that start, and moved each light atom (B#2 and N#1) by ±0.02 Å along three axes. The other force constants began as the perfect supercell's in r²SCAN, with guessed springs for new bonds. Those that a local mode needs were then calculated, by further moves along it, until at least 95% of it lay along calculated moves. That analysis is by our own code. To compare methods, the screened hybrid HSE06 and the GGAs PBEsol and RPBE were each set to relax the defect in that cell, and to move it there along the highest of those modes, up to three (only the highest of a degenerate set), allowing for a small change in their shape. All keep that one lattice. Each method's own would change its values. There is no dispersion term, spin–orbit coupling, temperature or zero-point expansion of the lattice.", "lab_check": "For modes of heavier atoms, r²SCAN passed a check against 45 measured lines in semiconductors, with none in an oxide. It found no mode for one. Its harmonic values of the rest were 2.0% off on average and 9% at worst, and its changes between defects in one host were 8% off, with the right sign in 269 of the 270 that were over 3%. HSE06 was about 2% off, and PBEsol and RPBE 3 to 4% too low. Over both H and heavier atoms, 45 isotope shifts were 4.6% off. Most of the measured lines were read in abstracts, reviews and tables, and no mode in a gap of the host's bands was among them.", "known_error": "In 95 defects in oxides, nitrides and other crystals with wide gaps, a cell of about twice this size changed local modes by 0.5% on average and 2.6% at most, but for one that relaxed otherwise. A 2×2×2 k-mesh changed those of about 120 defects by 0.2% on average and 3% at most. Harder PAW files at 950 eV changed 115 defects' modes by 0.5% on average and 7% at most. Moving every atom changed three defects' by at most 0.2%. A mode near a band's edge can count as local in one cell and not in another, and one can be missed if it's weakly localised, above all in a gap, or if it lies mostly on a displaced neighbour. Under 1,000 cm⁻¹ HSE06's values, which come from its forces, are now and then rough. ", "definitions": "A local mode here lies outside the perfect crystal's phonon bands (over 1% above their top, or in a gap and 2.5% clear of them), and has at least 30% of its kinetic energy on the light atoms and their neighbours. The defect's other atoms may have modes of their own, which are given apart, and only where they were calculated and lie over 2% above the bands. The point group is that of the atoms within about 3 Å of the defect, to 0.05 Å. Modes that it makes degenerate are given as one, at their mean, since the cell's shape and its k-points can split them, and can lower the point group too. Wavenumbers are harmonic unless they're called anharmonic, and are for each element's commonest isotope. Whether a mode shows in infrared absorption or Raman scattering isn't calculated. A light atom's force constants and own wavenumbers are with every other atom held, along its three principal axes, and aren't lines of a spectrum. Its quartiles are those of the wavenumbers among which its kinetic energy along that axis is shared once all atoms move. Inside the host's bands these are rough, since they rest mostly on the perfect crystal's force constants, and are no sharp lines. A small v is a vacancy.", "structure_in_r²SCAN": {"shape": "One N lies 0.73 Å from a 4-fold site of Al, with 2 N at 1.42 Å and 1 B at 1.45 Å. One B lies 0.72 Å from a 4-fold site of Al, with 3 N at 1.45 to 1.47 Å. Those two atoms are 1.45 Å apart.", "point_group": "Cs", "atoms_Å": {"N#1": "0.000 0.000 0.000", "B#2": "1.026 -0.596 -0.829", "N#3": "0.276 -0.160 1.382", "N#4": "-1.052 0.610 -0.736", "N#5": "0.693 -2.003 -1.083", "N#6": "2.082 0.393 -1.079", "Al#7": "2.160 -3.027 -0.422", "Al#8": "3.702 -0.371 -0.425"}, "largest_force_left_eV/Å": 0.008}, "electrons_in_r²SCAN": {"net_spin_μB": 1, "moments_in_the_atoms'_spheres_μB": {"N#1": 0.48, "N#3": 0.09, "N#4": 0.09}, "least_gap_within_one_spin_at_the_k_point_eV": 2.53, "energies_of_other_net_spins_above_it_unrelaxed_eV": {"3 μB": 4.71}}, "top_of_the_host's_phonon_bands_in_r²SCAN": "898 cm⁻¹, from the force constants of a perfect cell of 160 sites. Those lack the long-range field of the longest longitudinal optical waves, which may lie higher, or in a gap. Without that field a gap among the optical bands can also close, and a mode in it then isn't listed.", "local_modes": [{"r²SCAN_wavenumber_cm⁻¹": 1342, "degeneracy": 1, "lies": "49% above the host's phonon bands", "motion": "It's shared by N#1 and B#2.", "shares_of_its_kinetic_energy": {"N#1": 0.55, "B#2": 0.38, "N#4": 0.03, "N#3": 0.03}, "moves_for_a_longest_of_1": {"N#1": "-0.71 0.41 0.57", "B#2": "0.66 -0.39 -0.53", "N#3": "0.09 -0.05 -0.22", "N#4": "0.21 -0.12 -0.01", "N#5": "-0.03 0.06 0.03", "N#6": "-0.07 -0.01 0.03"}, "changes_of_bonds_with_those_moves": {"N#1–B#2": 1.93, "B#2–N#5": -0.37, "B#2–N#6": -0.36, "N#1–N#3": -0.56, "N#1–N#4": -0.61}, "direction_of_N#1's_move": "55° from the c axis", "isotopes_in_r²SCAN": [{"change": "¹⁰B in place of ¹¹B at B#2", "wavenumber_cm⁻¹": 1367, "shift_cm⁻¹": 25.7}, {"change": "¹⁵N in place of ¹⁴N at N#1", "wavenumber_cm⁻¹": 1317, "shift_cm⁻¹": -24.4}], "by_method_cm⁻¹": {"r²SCAN": 1342, "HSE06": 1377, "PBEsol": 1340, "RPBE": 1328}, "methods'_range_as_%_of_their_mean": 3.6}, {"r²SCAN_wavenumber_cm⁻¹": 1134, "degeneracy": 1, "lies": "26% above the host's phonon bands", "shares_of_its_kinetic_energy": {"B#2": 0.64, "N#5": 0.16, "N#6": 0.16}, "moves_for_a_longest_of_1": {"B#2": "0.50 0.87 0.00", "N#5": "-0.10 -0.43 -0.07", "N#6": "-0.32 -0.29 0.07"}, "changes_of_bonds_with_those_moves": {"B#2–N#5": 1.39, "B#2–N#6": -1.39}, "direction_of_B#2's_move": "90° from the c axis", "isotopes_in_r²SCAN": [{"change": "¹⁰B in place of ¹¹B at B#2", "wavenumber_cm⁻¹": 1170, "shift_cm⁻¹": 35.7}], "by_method_cm⁻¹": {"r²SCAN": 1134, "HSE06": 1163, "PBEsol": 1143, "RPBE": 1138}, "methods'_range_as_%_of_their_mean": 2.5}, {"r²SCAN_wavenumber_cm⁻¹": 973, "degeneracy": 1, "lies": "8% above the host's phonon bands", "shares_of_its_kinetic_energy": {"B#2": 0.27, "N#6": 0.19, "N#5": 0.19, "N#1": 0.14, "N#4": 0.08, "N#3": 0.07}, "moves_for_a_longest_of_1": {"N#1": "-0.47 0.27 0.32", "B#2": "-0.74 0.41 0.53", "N#3": "0.17 -0.10 -0.40", "N#4": "0.41 -0.24 0.03", "N#5": "0.10 -0.68 -0.25", "N#6": "0.66 0.25 -0.24"}, "changes_of_bonds_with_those_moves": {"N#1–B#2": -0.37, "B#2–N#5": 0.99, "B#2–N#6": 1.03, "N#1–N#3": -0.54, "N#1–N#4": -0.71}, "direction_of_B#2's_move": "58° from the c axis", "isotopes_in_r²SCAN": [{"change": "¹⁰B in place of ¹¹B at B#2", "wavenumber_cm⁻¹": 985, "shift_cm⁻¹": 12.5}, {"change": "¹⁵N in place of ¹⁴N at N#1", "wavenumber_cm⁻¹": 968, "shift_cm⁻¹": -4.7}], "by_method_cm⁻¹": {"r²SCAN": 973, "HSE06": 996, "PBEsol": 969, "RPBE": 960}, "methods'_range_as_%_of_their_mean": 3.7}, {"r²SCAN_wavenumber_cm⁻¹": 919, "degeneracy": 1, "lies": "2% above the host's phonon bands, but so near them that the longest longitudinal optical waves, which the cell lacks, may reach it", "shares_of_its_kinetic_energy": {"N#1": 0.48, "N#3": 0.19, "N#4": 0.17}, "moves_for_a_longest_of_1": {"N#1": "-0.48 0.28 -0.83", "B#2": "-0.02 0.02 -0.08", "N#3": "0.00 0.00 0.62", "N#4": "0.45 -0.26 0.30"}, "changes_of_bonds_with_those_moves": {"N#1–N#3": 1.54, "N#1–N#4": -1.51}, "direction_of_N#1's_move": "34° from the c axis", "isotopes_in_r²SCAN": [{"change": "¹⁵N in place of ¹⁴N at N#1", "no_value": "It then mixes with other modes, or no longer counts as local."}]}, {"r²SCAN_wavenumber_cm⁻¹": 592, "degeneracy": 1, "lies": "in the gap between the host's phonon bands, from 577 to 623 cm⁻¹", "shares_of_its_kinetic_energy": {"B#2": 0.11, "Al#8": 0.09, "N#5": 0.07, "N#6": 0.07, "Al#7": 0.07, "N#4": 0.05, "N#3": 0.02}, "moves_for_a_longest_of_1": {"N#1": "0.00 0.04 0.32", "B#2": "-0.69 0.38 -0.62", "N#3": "0.10 -0.11 0.37", "N#4": "0.16 -0.03 -0.58", "N#5": "-0.56 0.22 -0.38", "N#6": "-0.50 0.36 -0.35", "Al#7": "0.25 -0.39 0.18", "Al#8": "0.50 0.01 0.24"}, "changes_of_bonds_with_those_moves": {"N#1–N#4": 0.32}, "isotopes_in_r²SCAN": [{"change": "¹⁰B in place of ¹¹B at B#2", "wavenumber_cm⁻¹": 596, "shift_cm⁻¹": 3.4}]}], "light_atoms_in_r²SCAN": [{"atom": "B#2", "neighbours_Å": {"N#1": 1.448, "N#5": 1.468, "N#6": 1.468}, "principal_axes": [{"axis": "0.71 -0.43 -0.56", "force_constant_eV/Å²": 42.4, "own_wavenumber_cm⁻¹": 1024, "quartiles_cm⁻¹": [740, 970, 1340]}, {"axis": "-0.51 -0.86 0.00", "force_constant_eV/Å²": 36.5, "own_wavenumber_cm⁻¹": 950, "quartiles_cm⁻¹": [480, 1130, 1130]}, {"axis": "0.48 -0.28 0.83", "force_constant_eV/Å²": 16.7, "own_wavenumber_cm⁻¹": 642, "quartiles_cm⁻¹": [550, 590, 760]}]}, {"atom": "N#1", "neighbours_Å": {"N#3": 1.419, "N#4": 1.421, "B#2": 1.448}, "principal_axes": [{"axis": "-0.72 0.41 0.56", "force_constant_eV/Å²": 61.2, "own_wavenumber_cm⁻¹": 1090, "quartiles_cm⁻¹": [560, 1340, 1340]}, {"axis": "0.49 -0.28 0.83", "force_constant_eV/Å²": 27.2, "own_wavenumber_cm⁻¹": 726, "quartiles_cm⁻¹": [330, 830, 920]}, {"axis": "0.50 0.87 0.00", "force_constant_eV/Å²": 7.19, "own_wavenumber_cm⁻¹": 374, "quartiles_cm⁻¹": [210, 320, 440]}]}], "bonds_by_method_Å": {"mean from B#2 to N#1, N#5 and N#6": {"r²SCAN": 1.461, "HSE06": 1.459, "PBEsol": 1.462, "RPBE": 1.465}, "mean from N#1 to N#3 and N#4": {"r²SCAN": 1.42, "HSE06": 1.402, "PBEsol": 1.407, "RPBE": 1.421}}, "host_crystal": {"primitive_cell_Å": ["3.1071 0.0000 0.0000", "-1.5536 2.6908 0.0000", "0.0000 0.0000 4.9789"], "supercell_matrices": {"72 sites": [[-3, -1, -1], [3, 1, -1], [0, -3, 1]]}}, "run_times": ["r²SCAN relaxation, force constants and local modes, in VASP, in the small cell (73 atoms): 6,113 s on 16 vCPUs (AMD EPYC).", "HSE06 relaxation and displacements, in VASP, in the small cell (73 atoms): 1,111 s on 32 vCPUs (Intel Xeon).", "PBEsol relaxation and displacements, in VASP, in the small cell (73 atoms): 320 s on 16 vCPUs (AMD EPYC).", "RPBE relaxation and displacements, in VASP, in the small cell (73 atoms): 379 s on 16 vCPUs (AMD EPYC).", "r²SCAN single point at another spin, in VASP, in the small cell (73 atoms): 96 s on 16 vCPUs (Intel Xeon)."]}